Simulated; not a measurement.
{"formula": "Ti5Ru6As", "space_group": "Immm", "property": "Bader charges", "method": {"name": "r²SCAN, with Bader's analysis of the density", "program": "our DFT code", "known_error": "In our tests on over 100 crystals, our DFT code's and VASP's mean charges of an element differed by 0.01 e in the median, and by about 0.3 e at most, in perchlorates, where our DFT code's match a calculation with all the electrons."}, "notes": ["Sites are numbered by element in the order of the structure's list, and are given only where an element's atoms differ by 0.05 e or more.", "A Bader charge is not an oxidation state: in a salt it's usually smaller, and in an alloy it also counts how the atoms share the space.", "Our own script averages the atoms' charges, and gives any maximum of the density on a bond between two like atoms of a non-metal or metalloid to those atoms.", "Electrons between the atoms, as in an electride, count as an atom's unless the density has a maximum there."], "values": {"mean_charges_e": {"Ti": 1.44, "Ru": -1.15, "As": -0.32}, "charges_of_unlike_sites_e": {"Ru1": -1.02, "Ru2": -1.21}, "mean_basin_volumes_Å3": {"Ti": 9.0, "Ru": 18.4, "As": 15.1}}, "structure": {"cell": {"a": 4.311, "b": 6.099, "c": 12.963}, "sites": [["Ti", "2a", 0, 0, 0], ["Ti", "4i", 0, 0, 0.3341], ["Ti", "4j", 0.5, 0, 0.1676], ["Ru", "4h", 0, 0.2489, 0.5], ["Ru", "8l", 0, 0.251, 0.1658], ["As", "2d", 0.5, 0, 0.5]], "relaxed_in": "r²SCAN", "starting_structure": "a guess, made by putting other elements into another crystal's structure, and relaxing or resizing it with learned potentials"}, "ground_state": {"method": "r²SCAN", "program": "our DFT code", "energy_above_hull_meV_per_atom": 17, "magnetic_order": "none"}, "run_times": {"this_property": ["Our DFT code, r²SCAN single point with Bader charges (12 atoms, 540 k-points): 16 s on 16 vCPUs (AMD EPYC)."]}}